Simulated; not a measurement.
{"subject": "Segregation of Si to the Σ7 (321)[-111] symmetric tilt boundary of Ir (fcc)", "series": ["Guests at the Σ7 (321)[-111] symmetric tilt boundary of Ir (fcc), in which the guest changes", "Si at the grain boundaries of Ir (fcc), in which the boundary changes", "Si at the Σ7 (321)[-111] symmetric tilt boundary of fcc metals, in which the host changes"], "method": "Plane-wave PAW r²SCAN, at a cutoff of 570 eV, with no spin–orbit coupling, zero-point energy or entropy. The periodic cell has 144 sites and one guest for every 0.83 nm² of the boundary, 8.6 Å from its images. Its size is fixed, and its second boundary, whose atoms are held, is 12.6 Å away. The learned potential PET-MAD proposed forms at the boundary from 62 starts. r²SCAN relaxed 7 of those forms, mostly the likeliest to be lowest. The perfect crystal, in a cell of 108 sites, was searched likewise. The starts had the guest both on sites and in holes, and an atom that it replaces goes to the perfect crystal. A guest beside a vacancy wasn't tried, and a large one may lie lower there. Relaxations ran to 0.015 eV/Å, looser than the program's default, on 5 k-points with a Gaussian smearing of 0.25 eV. Each energy is a single point on 29 k-points, at a smearing of 0.15 eV, with a search for lower electronic states, extrapolated to no smearing. In those the program solves a few k-points and interpolates to the rest, which isn't its default, and the search's trials take a coarser mesh. The other cells' meshes are about as dense. The other methods are such single points on r²SCAN's lowest structures, scaled to their own volume of Ir: PBEsol (330 eV, lengths × 0.9959) and RPBE (330 eV, lengths × 1.011). Neighbours are an element's atoms up to 1.25 times as far as its nearest. A segregation energy is a form's energy less that of the guest's lowest form in the perfect crystal, so a negative one means that the boundary binds it. Whether the guest would dissolve or precipitate isn't tested.", "known_errors": "In our tests on 14 cases in metals, twice the area moved the lowest segregation energy by 0.04 eV on average (6% of the mean size, and at most 0.20 eV), and the change in the work of separation by 0.05 eV on average (5% of the mean size, and at most 0.39 eV). Harder searches on other potentials found a form over 0.05 eV lower, in the bulk or at the boundary, in none of 40 random cases, and on the faces in 1 of 40.", "lab_check": "This sort missed its lab check, of segregation energies in metals. Differences between guests' enthalpies in one metal were off by 0.43 eV, or 139% of their measured size. The median of three of our higher-energy boundaries stood for a polycrystal. Ours is the lowest site's energy at 0 K, while a measurement is made hot, and averages over many sites.", "clean_boundary": {"method": "r²SCAN", "crystal": "fcc", "sigma": 7, "disorientation_deg": 38.21, "energy_J_m2": 1.521, "excess_volume_A": 0.28, "work_of_separation_J_m2": 4.77, "roomiest_hole_radius_A": 2.17, "roomiest_hole_radius_in_the_bulk_A": 1.92, "repeat_in_coincidence_cells": 1, "found_by": "A search of 1,725 trials on interatomic potentials, ranked by the learned PET-MAD, varied the grains' slide, the boundary's number of atoms and its repeat, at the crystal's composition. r²SCAN relaxed the lowest candidates, and this is the lowest of those that ended soundly, or the simplest that ties with it."}, "in_the_perfect_crystal": [{"form": "in place of Ir", "r²SCAN": {"site_without_the_guest": {"neighbours": "12 Ir at a mean 2.72 Å", "Voronoi_volume_A3": 14.2}, "guest_to_neighbours_A": {"Ir": [2.7, 2.7, 2.7, 2.7, 2.7, 2.7, 2.7, 2.7, 2.7, 2.7, 2.7, 2.7]}, "guest_Voronoi_volume_A3": 13.9, "largest_move_of_the_host_A": 0.02, "guest_Bader_charge_e": 1.0}}], "at_the_boundary": [{"form": "in place of Ir, 0.5 Å from the plane", "such_places_per_nm2": 7.23, "r²SCAN": {"site_without_the_guest": {"neighbours": "9 Ir at a mean 2.62 Å", "Voronoi_volume_A3": 14.7}, "guest_to_neighbours_A": {"Ir": [2.42, 2.45, 2.47, 2.5, 2.57, 2.58, 2.66, 2.72, 2.82]}, "guest_Voronoi_volume_A3": 13.8, "largest_move_of_the_host_A": 0.23, "guest_Bader_charge_e": 1.23, "segregation_energy_eV": -0.91}}, {"form": "in place of Ir, 0.9 Å from the plane (the roomiest site)", "such_places_per_nm2": 7.23, "r²SCAN": {"site_without_the_guest": {"neighbours": "10 Ir at a mean 2.72 Å", "Voronoi_volume_A3": 15.6}, "guest_off_that_site_A": 0.4, "guest_to_neighbours_A": {"Ir": [2.4, 2.44, 2.49, 2.53, 2.58, 2.72, 2.9]}, "guest_Voronoi_volume_A3": 15.3, "largest_move_of_the_host_A": 0.21, "guest_Bader_charge_e": 1.31, "segregation_energy_eV": -0.77}}, {"form": "interstitial, 0.5 Å from the plane", "such_places_per_nm2": 7.23, "r²SCAN": {"nearest_site_of_the_clean_cell_A": 2.12, "guest_to_neighbours_A": {"Ir": [2.3, 2.32, 2.34, 2.38, 2.38, 2.41, 2.62, 2.62, 2.63]}, "guest_Voronoi_volume_A3": 11.5, "largest_move_of_the_host_A": 0.26, "guest_Bader_charge_e": 1.92, "segregation_energy_eV": -0.69}}, {"form": "in place of Ir, 1.4 Å from the plane", "such_places_per_nm2": 7.23, "r²SCAN": {"site_without_the_guest": {"neighbours": "11 Ir at a mean 2.73 Å", "Voronoi_volume_A3": 15.2}, "guest_to_neighbours_A": {"Ir": [2.45, 2.55, 2.58, 2.6, 2.6, 2.63, 2.65, 2.78, 2.83, 3.0]}, "guest_Voronoi_volume_A3": 14.5, "largest_move_of_the_host_A": 0.22, "guest_Bader_charge_e": 1.08, "segregation_energy_eV": -0.35}}, {"form": "in place of Ir, 2.5 Å from the plane", "such_places_per_nm2": 7.23, "r²SCAN": {"site_without_the_guest": {"neighbours": "11 Ir at a mean 2.70 Å", "Voronoi_volume_A3": 14.7}, "guest_to_neighbours_A": {"Ir": [2.58, 2.59, 2.59, 2.66, 2.68, 2.68, 2.69, 2.73, 2.74, 2.76, 2.76]}, "guest_Voronoi_volume_A3": 14.3, "largest_move_of_the_host_A": 0.08, "guest_Bader_charge_e": 0.99, "segregation_energy_eV": -0.18}}, {"form": "in place of Ir, 2.0 Å from the plane", "such_places_per_nm2": 7.23, "r²SCAN": {"site_without_the_guest": {"neighbours": "12 Ir at a mean 2.78 Å", "Voronoi_volume_A3": 15.1}, "guest_to_neighbours_A": {"Ir": [2.55, 2.62, 2.64, 2.65, 2.68, 2.71, 2.72, 2.74, 2.77, 2.77, 2.98]}, "guest_Voronoi_volume_A3": 14.6, "largest_move_of_the_host_A": 0.12, "guest_Bader_charge_e": 1.0, "segregation_energy_eV": -0.12}}, {"form": "in place of Ir, 3.0 Å from the plane (the tightest site)", "such_places_per_nm2": 7.23, "r²SCAN": {"site_without_the_guest": {"neighbours": "12 Ir at a mean 2.70 Å", "Voronoi_volume_A3": 14.0}, "guest_to_neighbours_A": {"Ir": [2.57, 2.59, 2.64, 2.66, 2.67, 2.68, 2.68, 2.69, 2.71, 2.73, 2.74, 2.83]}, "guest_Voronoi_volume_A3": 13.6, "largest_move_of_the_host_A": 0.09, "guest_Bader_charge_e": 1.06, "segregation_energy_eV": 0.02}}], "lowest_form": {"segregation_energy_eV": {"r²SCAN": -0.91, "PBEsol": -0.96, "RPBE": -0.9}, "agreement": "The methods agree on the sign. In r²SCAN, PBEsol and RPBE the boundary binds the guest. They span 0.06 eV, or 6% of the largest."}, "cohesion": {"method": "The cell is parted at the weakest cut that was found for the clean boundary (others may be as weak) by 13 Å of vacuum, with a dipole correction, and relaxed. The change in the work of separation is the guest's energy on the faces less that in its lowest form at the boundary (Rice and Wang's measure), so a positive one strengthens it and a negative one embrittles it. This is ideal brittle parting, with no plasticity, and it matters only as far as the guest gathers there. r²SCAN relaxed 3 of the potential's forms on the faces. Some places that would also draw an added Ir atom out of the perfect crystal aren't counted for an added guest.", "lab_check": "This sort passed its lab check, of the sign of a guest's effect on cohesion in metals. Most of those measurements are loose, and the size of the change is unchecked.", "with_the_guest_in_its_lowest_form_on_or_just_under_either_face": {"form": "in place of Ir, 0.2 Å beneath the outermost plane of a face", "r²SCAN": {"site_without_the_guest": {"neighbours": "6 Ir at a mean 2.62 Å"}, "guest_to_neighbours_A": {"Ir": [2.42, 2.47, 2.48, 2.62, 2.65, 2.65]}, "largest_move_of_the_host_A": 0.06, "guest_Bader_charge_e": 0.83, "change_in_work_function_eV": 0.03, "segregation_energy_eV": -2.03}, "change_in_work_of_separation_eV_per_guest": {"r²SCAN": -1.12, "PBEsol": -1.13, "RPBE": -0.95}, "at_this_coverage": {"r²SCAN": {"J_m2": -0.22, "percent_of_the_clean_work": -4.5}}, "agreement": "The methods agree on the sign. In r²SCAN, PBEsol and RPBE it lowers the work of separation of the boundary. They span 0.18 eV, or 16% of the largest."}, "with_the_guest_left_where_that_cut_finds_it": "the same form"}, "structure": {"about": "The lowest form at the boundary, relaxed in r²SCAN, in Å, from the guest outwards. The boundary is normal to z.", "cell": [[8.88, -4.153, 0.0], [2.22, 8.306, 0.0], [0.0, 0.0, 25.233]], "atoms": "Si 0.00 0.00 0.00; Ir -1.31 -1.65 1.19; Ir -0.29 2.40 -0.40; Ir -1.21 1.11 1.85; Ir 2.06 1.09 -0.89; Ir 1.89 -1.71 -0.35; Ir -0.21 0.77 -2.45; Ir 1.01 -0.42 2.42; Ir -0.21 -1.88 -1.94; Ir -2.41 -0.44 -1.40; Ir 3.28 -0.12 1.04; Ir -3.44 -0.10 1.04; Ir 2.02 -0.71 -2.97; Ir 0.97 -3.03 1.93; Ir -2.41 2.24 -1.97; Ir 0.95 2.27 2.96; Ir -2.40 -3.06 -0.93; Ir 3.05 2.39 1.39; Ir -1.24 -0.70 3.94; Ir 1.02 4.05 1.03; Ir 2.03 1.95 -3.48; Ir 4.28 -0.42 -1.46; Ir -3.58 2.40 1.42; Ir -0.18 3.44 -2.98; Ir 2.02 -3.35 -2.45; Ir -1.23 3.75 2.43; Ir -0.20 -1.01 -4.53; Ir -2.35 4.03 -0.04; Ir -2.41 0.47 -3.99; Ir 3.18 -1.89 2.98; Ir 2.10 -4.26 -0.03; Ir 3.19 0.79 3.48; Ir -2.42 -2.20 -3.50; Ir -0.17 -4.59 -1.44; Ir -4.61 1.15 -0.89; Ir -3.47 -1.88 2.96; Ir -1.27 -3.35 3.44; Ir -3.48 0.77 3.48; Ir -1.27 1.96 4.48; Ir -4.74 -1.76 -0.38; Ir 0.95 -2.20 4.50; Ir 0.96 0.48 4.99; Ir 4.25 2.27 -1.96; Ir -0.19 1.67 -5.05; Ir -0.18 -3.67 -3.99; Ir -4.63 -0.71 -2.97; Ir 4.25 0.48 -4.00; Ir 2.04 0.19 -5.53; Ir 4.25 -2.20 -3.49; Ir 2.03 -2.48 -5.04; Ir -2.40 4.93 -2.47; Ir -2.41 3.14 -4.54; Ir 3.20 -4.55 2.45; Ir -3.47 3.45 3.97; Ir 0.96 -4.85 3.97; Ir 0.95 3.17 5.53; Ir 3.16 -1.00 5.54; Ir -3.45 5.31 1.91; Ir -3.49 -1.00 5.54; Ir -1.26 0.19 6.51; Ir -1.27 -2.47 6.04; Ir -2.41 -1.31 -6.07; Ir -1.26 4.64 4.99; Ir 3.18 -3.67 5.00; Ir 2.03 2.85 -6.06; Ir 3.17 1.68 6.04; Ir -0.18 4.34 -5.54; Ir -0.18 -0.13 -7.07; Ir -2.40 1.35 -6.56; Ir -0.18 -2.80 -6.56; Ir 2.04 -5.15 -4.53; Ir -3.49 1.68 6.05; Ir -4.62 0.19 -5.53; Ir 0.94 -1.30 7.08; Ir -4.63 -2.48 -5.05; Ir 5.40 1.97 4.49; Ir 4.24 -1.31 -6.08; Ir 0.96 -3.96 6.53; Ir -1.28 2.85 7.07; Ir 0.95 1.36 7.55; Ir 4.26 1.36 -6.56; Ir -0.18 2.55 -7.60; Ir 2.04 -1.60 -7.61; Ir 2.04 1.08 -8.11; Ir -2.40 4.03 -7.07; Ir 2.04 -4.28 -7.07; Ir -3.48 4.35 6.53; Ir 3.17 -2.79 7.56; Ir 3.17 -0.12 8.07; Ir -3.49 -2.80 7.56; Ir -3.49 -0.12 8.07; Ir -1.28 -1.60 8.61; Ir -2.41 -0.42 -8.64; Ir -2.40 -3.08 -8.12; Ir -4.62 -1.60 -7.61; Ir 0.95 4.03 8.07; Ir -1.27 1.07 9.11; Ir -0.18 -1.90 -9.14; Ir -4.62 1.07 -8.12; Ir 3.16 -5.46 7.08; Ir 3.16 2.56 8.60; Ir -3.50 2.56 8.61; Ir 4.25 -0.42 -8.64; Ir 0.95 -3.08 9.11; Ir -0.17 0.77 -9.64; Ir 0.93 -0.41 9.64; Ir -2.40 2.25 -9.14; Ir -0.19 -4.57 -8.64; Ir 4.25 2.25 -9.14; Ir 2.02 -0.71 -10.16; Ir -1.29 3.73 9.64; Ir 2.05 -3.38 -9.64; Ir 0.93 2.25 10.13; Ir -0.20 3.44 -10.16; Ir 3.15 -1.90 10.14; Ir -3.51 -1.90 10.14; Ir 2.03 1.89 -10.71; Ir -3.49 5.23 9.12; Ir -2.39 4.93 -9.64; Ir 3.15 -4.57 9.64; Ir 3.16 0.78 10.64; Ir -4.64 -0.71 -10.16; Ir -2.41 -2.26 -10.71; Ir -3.49 0.78 10.64; Ir -1.28 -3.38 10.64; Ir -1.31 -0.71 11.16; Ir -2.28 0.64 -11.23; Ir -0.23 -1.00 -11.58; Ir 4.25 -2.26 -10.71; Ir -0.06 -3.51 -11.23; Ir -1.30 1.89 11.71; Ir 0.92 -2.26 11.71; Ir 4.38 0.64 -11.23; Ir -3.53 3.44 11.16; Ir 0.91 -4.86 11.16; Ir -2.45 3.15 -11.58; Ir 1.05 0.64 12.23; Ir 1.99 -5.15 -11.58; Ir 3.10 -1.00 12.58; Ir 0.88 3.15 12.58; Ir 5.36 1.89 11.71; Ir -3.56 -1.00 12.58; Ir 3.27 -3.51 12.23; Ir -1.17 4.79 12.23"}, "run_times": ["relaxations with the learned potential PET-MAD, which propose the guest's sites, 3 runs (108 to 144 atoms): 82 to 329 s each on 16 vCPUs (AMD EPYC, Intel Xeon).", "r²SCAN relaxation, 3 runs (108 to 109 atoms): 135 to 158 s each on 8 vCPUs (AMD EPYC).", "r²SCAN single point, with a search for lower electronic states, in the DFT code, 10 runs (108 to 145 atoms): 302 to 1,833 s each on 16 vCPUs (AMD EPYC, Intel Xeon).", "PBEsol stresses of the perfect crystal, for its lattice, in the DFT code (1 atoms): 5 s on 16 vCPUs (AMD EPYC).", "PBEsol single point, with a search for lower electronic states, in the DFT code, 2 runs (108 atoms): 121 to 139 s each on 8 vCPUs (AMD EPYC).", "RPBE stresses of the perfect crystal, for its lattice, in the DFT code (1 atoms): 5 s on 16 vCPUs (AMD EPYC).", "RPBE single point, with a search for lower electronic states, in the DFT code, 2 runs (108 atoms): 145 to 169 s each on 8 vCPUs (AMD EPYC).", "r²SCAN relaxation, 9 runs (144 to 145 atoms): 457 to 786 s each on 16 vCPUs (AMD EPYC, Intel Xeon).", "PBEsol single point, with a search for lower electronic states, in the DFT code, 4 runs (144 atoms): 20 to 38 s each on one H200.", "RPBE single point, with a search for lower electronic states, in the DFT code, 4 runs (144 atoms): 22 to 40 s each on one H200.", "r²SCAN relaxation, 5 runs (144 to 145 atoms): 16 to 23 s each on one H200.", "r²SCAN single point, with a search for lower electronic states, in the DFT code, 2 runs (144 atoms): 97 to 102 s each on one H200."]}